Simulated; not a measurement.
{"subject": "Segregation of S to the Σ17 (530)[001] symmetric tilt boundary of Mo (bcc)", "series": ["Guests at the Σ17 (530)[001] symmetric tilt boundary of Mo (bcc), in which the guest changes", "S at the grain boundaries of Mo (bcc), in which the boundary changes", "S at the Σ17 (530)[001] symmetric tilt boundary of bcc metals, in which the host changes"], "method": "Plane-wave PAW r²SCAN, at a cutoff of 450 eV, with no spin–orbit coupling, zero-point energy or entropy. The periodic cell has 144 sites and one guest for every 0.87 nm² of the boundary, 9.5 Å from its images. Its size is fixed, and its second boundary, whose atoms are held, is 13.2 Å away. The learned potential PET-MAD proposed forms at the boundary from 62 starts. r²SCAN relaxed 6 of those forms, mostly the likeliest to be lowest. The perfect crystal, in a cell of 128 sites, was searched likewise. The starts had the guest both on sites and in holes, and an atom that it replaces goes to the perfect crystal. A guest beside a vacancy wasn't tried, and a large one may lie lower there. Relaxations ran to 0.015 eV/Å, looser than the program's default, on 4 k-points with a Gaussian smearing of 0.25 eV. Each energy is a single point on 25 k-points, at a smearing of 0.15 eV, with a search for lower electronic states, extrapolated to no smearing. In those the program solves a few k-points and interpolates to the rest, which isn't its default, and the search's trials take a coarser mesh. The other cells' meshes are about as dense. The other methods are such single points on r²SCAN's lowest structures, scaled to their own volume of Mo: PBEsol (300 eV, lengths × 0.9932) and RPBE (300 eV, lengths × 1.008). Neighbours are an element's atoms up to 1.25 times as far as its nearest. A segregation energy is a form's energy less that of the guest's lowest form in the perfect crystal, so a negative one means that the boundary binds it. Whether the guest would dissolve or precipitate isn't tested.", "known_errors": "In our tests on 14 cases in metals, twice the area moved the lowest segregation energy by 0.04 eV on average (6% of the mean size, and at most 0.20 eV), and the change in the work of separation by 0.05 eV on average (5% of the mean size, and at most 0.39 eV). Harder searches on other potentials found a form over 0.05 eV lower, in the bulk or at the boundary, in none of 40 random cases, and on the faces in 1 of 40.", "lab_check": "This sort missed its lab check, of segregation energies in metals. Differences between guests' enthalpies in one metal were off by 0.43 eV, or 139% of their measured size. The median of three of our higher-energy boundaries stood for a polycrystal. Ours is the lowest site's energy at 0 K, while a measurement is made hot, and averages over many sites.", "clean_boundary": {"method": "r²SCAN", "crystal": "bcc", "sigma": 17, "disorientation_deg": 28.07, "energy_J_m2": 2.053, "excess_volume_A": 0.22, "work_of_separation_J_m2": 4.55, "roomiest_hole_radius_A": 2.0, "roomiest_hole_radius_in_the_bulk_A": 1.76, "repeat_in_coincidence_cells": 1, "found_by": "A search of 2,924 trials on interatomic potentials, ranked by the learned PET-MAD, varied the grains' slide, the boundary's number of atoms and its repeat, at the crystal's composition. r²SCAN relaxed the lowest candidates, and this is the lowest of those that ended soundly, or the simplest that ties with it."}, "in_the_perfect_crystal": [{"form": "in place of Mo", "r²SCAN": {"site_without_the_guest": {"neighbours": "14 Mo at a mean 2.91 Å", "Voronoi_volume_A3": 15.6}, "guest_to_neighbours_A": {"Mo": [2.56, 2.56, 2.59, 2.6, 2.84, 2.85, 2.88, 2.89, 2.96, 3.16, 3.19]}, "guest_Voronoi_volume_A3": 15.5, "largest_move_of_the_host_A": 0.04, "guest_Bader_charge_e": -1.05}}], "at_the_boundary": [{"form": "interstitial, 0.5 Å from the plane", "such_places_per_nm2": 6.91, "r²SCAN": {"nearest_site_of_the_clean_cell_A": 1.65, "guest_to_neighbours_A": {"Mo": [2.26, 2.27, 2.38, 2.4, 2.55, 2.57, 2.59, 2.6]}, "guest_Voronoi_volume_A3": 12.2, "largest_move_of_the_host_A": 0.63, "guest_Bader_charge_e": -1.32, "segregation_energy_eV": -2.52}}, {"form": "in place of Mo, 0.6 Å from the plane", "such_places_per_nm2": 6.91, "r²SCAN": {"site_without_the_guest": {"neighbours": "8 Mo at a mean 2.73 Å", "Voronoi_volume_A3": 15.9}, "guest_off_that_site_A": 0.77, "guest_to_neighbours_A": {"Mo": [2.4, 2.43, 2.44, 2.44, 2.73, 2.87, 2.96, 2.99]}, "guest_Voronoi_volume_A3": 15.5, "largest_move_of_the_host_A": 0.61, "guest_Bader_charge_e": -1.11, "segregation_energy_eV": -2.01}}, {"form": "interstitial, 1.3 Å from the plane", "such_places_per_nm2": 6.91, "r²SCAN": {"nearest_site_of_the_clean_cell_A": 1.22, "guest_to_neighbours_A": {"Mo": [2.23, 2.31, 2.36, 2.52, 2.59, 2.66, 2.72, 2.78]}, "guest_Voronoi_volume_A3": 13.0, "largest_move_of_the_host_A": 1.07, "guest_Bader_charge_e": -1.22, "segregation_energy_eV": -2.01}}, {"form": "in place of Mo, 1.6 Å from the plane (the tightest site)", "such_places_per_nm2": 6.91, "r²SCAN": {"site_without_the_guest": {"neighbours": "8 Mo at a mean 2.71 Å", "Voronoi_volume_A3": 15.4}, "guest_to_neighbours_A": {"Mo": [2.35, 2.39, 2.42, 2.52, 2.66, 2.76, 2.82]}, "guest_Voronoi_volume_A3": 14.5, "largest_move_of_the_host_A": 0.24, "guest_Bader_charge_e": -1.15, "segregation_energy_eV": -1.72}}, {"form": "near a site of Mo, whose atom it has pushed into a hole, 2.5 Å from the plane", "such_places_per_nm2": 6.91, "r²SCAN": {"site_without_the_guest": {"neighbours": "14 Mo at a mean 2.96 Å", "Voronoi_volume_A3": 16.7}, "guest_off_that_site_A": 0.98, "guest_to_neighbours_A": {"Mo": [2.23, 2.32, 2.36, 2.51, 2.61, 2.7, 2.76, 2.79]}, "guest_Voronoi_volume_A3": 13.3, "largest_move_of_the_host_but_for_the_pushed_atom_A": 0.66, "guest_Bader_charge_e": -1.2, "segregation_energy_eV": -1.44}}], "lowest_form": {"segregation_energy_eV": {"r²SCAN": -2.52, "PBEsol": -2.2, "RPBE": -2.22}, "agreement": "The methods agree on the sign. In r²SCAN, PBEsol and RPBE the boundary binds the guest. They span 0.32 eV, or 13% of the largest."}, "cohesion": {"method": "The cell is parted at the weakest cut that was found for the clean boundary (others may be as weak) by 13 Å of vacuum, with a dipole correction, and relaxed. The change in the work of separation is the guest's energy on the faces less that in its lowest form at the boundary (Rice and Wang's measure), so a positive one strengthens it and a negative one embrittles it. This is ideal brittle parting, with no plasticity, and it matters only as far as the guest gathers there. r²SCAN relaxed 3 of the potential's forms on the faces.", "lab_check": "This sort passed its lab check, of the sign of a guest's effect on cohesion in metals. Most of those measurements are loose, and the size of the change is unchecked.", "with_the_guest_in_its_lowest_form_on_or_just_under_either_face": {"form": "added, 0.4 Å beyond the outermost plane of a face", "r²SCAN": {"guest_to_neighbours_A": {"Mo": [2.5, 2.5, 2.53, 2.54, 2.7]}, "largest_move_of_the_host_A": 0.11, "guest_Bader_charge_e": -1.04, "change_in_work_function_eV": 0.02, "segregation_energy_eV": -4.84}, "change_in_work_of_separation_eV_per_guest": {"r²SCAN": -2.32, "PBEsol": -2.12, "RPBE": -2.21}, "at_this_coverage": {"r²SCAN": {"J_m2": -0.43, "percent_of_the_clean_work": -9.4}}, "agreement": "The methods agree on the sign. In r²SCAN, PBEsol and RPBE it lowers the work of separation of the boundary. They span 0.20 eV, or 9% of the largest."}, "with_the_guest_left_where_that_cut_finds_it": "the same form"}, "structure": {"about": "The lowest form at the boundary, relaxed in r²SCAN, in Å, from the guest outwards. The boundary is normal to z.", "cell": [[9.452, 0.0, 0.0], [4.726, 9.186, 0.0], [0.0, 0.0, 26.369]], "atoms": "S 0.00 0.00 0.00; Mo -1.28 0.84 1.65; Mo 1.25 0.94 -1.64; Mo 1.58 -1.77 -0.02; Mo -1.63 -1.76 0.00; Mo -0.24 -1.33 -2.17; Mo 1.96 0.82 1.44; Mo -1.95 0.90 -1.43; Mo 0.20 -1.45 2.15; Mo 0.52 3.04 1.09; Mo -0.51 3.11 -1.11; Mo 2.93 -1.29 -2.12; Mo -2.96 -1.42 2.11; Mo 0.36 1.30 3.67; Mo -0.04 -3.94 -0.05; Mo -0.37 1.44 -3.68; Mo -2.63 2.99 1.10; Mo -3.39 -1.26 -2.09; Mo 3.35 -1.39 2.09; Mo 2.64 3.08 -1.10; Mo 1.29 -3.45 -2.54; Mo 1.26 -0.71 -4.24; Mo -1.28 -0.87 4.23; Mo -4.26 0.80 1.34; Mo -1.32 -3.57 2.51; Mo 4.26 0.89 -1.39; Mo -1.87 -3.44 -2.54; Mo -1.91 -0.71 -4.20; Mo 1.88 -0.86 4.20; Mo 1.84 -3.57 2.51; Mo 3.67 2.94 1.09; Mo -2.84 1.30 3.71; Mo -1.21 3.51 3.17; Mo 2.82 1.44 -3.71; Mo 1.20 3.65 -3.16; Mo -3.21 -3.87 -0.09; Mo -4.76 -1.66 -0.01; Mo 1.94 3.50 3.14; Mo -1.95 3.63 -3.14; Mo 3.49 1.28 3.63; Mo -3.50 1.42 -3.65; Mo -0.34 -2.88 -4.75; Mo 0.31 -3.03 4.73; Mo -4.43 -0.86 4.19; Mo 2.81 -2.88 -4.74; Mo -1.24 1.83 5.82; Mo -4.48 -3.57 2.50; Mo 1.22 2.02 -5.82; Mo -2.84 -3.03 4.72; Mo 0.33 -0.33 6.35; Mo -0.36 -0.15 -6.37; Mo 1.92 1.83 5.81; Mo -1.94 2.01 -5.81; Mo 4.35 3.64 -3.13; Mo -3.49 -2.87 -4.74; Mo -5.00 -3.44 -2.54; Mo -5.05 -0.71 -4.20; Mo 5.78 3.02 -1.09; Mo 0.34 4.00 5.26; Mo -0.36 4.17 -5.28; Mo 5.09 3.49 3.13; Mo 2.80 -0.16 -6.38; Mo -2.82 -0.34 6.36; Mo 3.48 -0.34 6.35; Mo -3.51 -0.15 -6.36; Mo 2.79 4.17 -5.29; Mo 1.22 -2.32 -6.90; Mo -1.24 -2.50 6.88; Mo -6.33 -3.90 -0.06; Mo 3.49 4.00 5.26; Mo -1.94 -2.31 -6.89; Mo 4.37 2.01 -5.81; Mo 1.91 -2.50 6.87; Mo 5.06 1.83 5.81; Mo -5.99 -3.03 4.72; Mo 0.36 2.35 7.95; Mo -0.38 2.57 -7.97; Mo -4.39 -2.50 6.87; Mo 1.22 0.43 -8.49; Mo -1.23 0.19 8.51; Mo -0.37 -4.46 -7.44; Mo -1.93 0.42 -8.49; Mo 1.93 0.19 8.51; Mo -2.80 2.35 7.95; Mo -1.22 4.53 7.42; Mo 2.78 2.57 -7.97; Mo -5.09 -2.31 -6.89; Mo 1.93 4.53 7.42; Mo 5.94 4.16 -5.28; Mo 3.50 2.35 7.95; Mo -0.36 -1.78 -9.03; Mo 0.35 -1.97 9.03; Mo -3.53 -4.46 -7.44; Mo 6.64 4.01 5.27; Mo 4.38 0.43 -8.49; Mo -4.38 0.19 8.51; Mo 2.80 -1.78 -9.03; Mo -2.80 -1.97 9.04; Mo -3.51 -1.78 -9.03; Mo 3.51 -1.97 9.03; Mo 5.08 4.53 7.42; Mo 5.93 2.57 -7.97; Mo 1.13 -3.89 -9.63; Mo -1.18 -4.12 9.55; Mo -1.17 2.86 10.08; Mo -2.02 -3.89 -9.63; Mo 1.97 -4.12 9.55; Mo 1.12 3.10 -10.09; Mo 1.98 2.86 10.08; Mo 0.31 0.73 10.69; Mo -2.03 3.10 -10.08; Mo -0.29 0.97 -10.71; Mo -6.68 -4.46 -7.44; Mo -2.84 0.74 10.69; Mo 2.86 0.97 -10.71; Mo 1.32 -1.17 -11.05; Mo 3.46 0.73 10.69; Mo -1.83 -1.17 -11.05; Mo -4.33 -4.12 9.55; Mo -3.45 0.97 -10.71; Mo -1.27 -1.47 11.14; Mo 4.27 3.10 -10.09; Mo 1.88 -1.47 11.14; Mo -5.17 -3.89 -9.63; Mo 5.13 2.86 10.08; Mo -4.42 -1.47 11.14; Mo -4.98 -1.17 -11.05; Mo 0.49 -3.63 11.77; Mo -0.71 -3.41 -12.01; Mo 0.54 3.42 12.11; Mo -2.66 -3.63 11.77; Mo -0.66 3.57 -12.13; Mo 2.44 -3.41 -12.01; Mo -2.62 3.42 12.11; Mo 2.49 3.57 -12.13; Mo -3.86 -3.41 -12.01; Mo 3.69 3.42 12.11; Mo -1.50 1.18 13.06; Mo 0.13 -1.02 -13.18; Mo 1.66 1.18 13.06; Mo -3.02 -1.02 -13.18; Mo -5.81 -3.63 11.77; Mo 3.28 -1.02 -13.18; Mo 5.64 3.57 -12.13; Mo 4.81 1.18 13.06"}, "run_times": ["relaxations with the learned potential PET-MAD, which propose the guest's sites, 3 runs (128 to 144 atoms): 98 to 275 s each on 16 vCPUs (AMD EPYC).", "r²SCAN relaxation, 17 runs (128 to 145 atoms): 177 to 2,963 s each on 8 vCPUs (AMD EPYC, Intel Xeon).", "r²SCAN single point, with a search for lower electronic states, in the DFT code, 2 runs (128 to 144 atoms): 340 to 1,396 s each on 16 vCPUs (AMD EPYC).", "r²SCAN single point, with a search for lower electronic states, in the DFT code, 2 runs (128 to 144 atoms): 34 to 78 s each on one H200.", "PBEsol stresses of the perfect crystal, for its lattice, in the DFT code (1 atoms): 5 s on 16 vCPUs (AMD EPYC).", "PBEsol single point, with a search for lower electronic states, in the DFT code, 3 runs (128 to 144 atoms): 23 to 26 s each on one H200.", "PBEsol single point, with a search for lower electronic states, in the DFT code (128 atoms): 144 s on 16 vCPUs (AMD EPYC).", "RPBE stresses of the perfect crystal, for its lattice, in the DFT code (1 atoms): 4 s on 16 vCPUs (AMD EPYC).", "RPBE single point, with a search for lower electronic states, in the DFT code, 3 runs (128 to 144 atoms): 16 to 32 s each on one H200.", "RPBE single point, with a search for lower electronic states, in the DFT code (128 atoms): 100 s on 16 vCPUs (AMD EPYC).", "r²SCAN single point, with a search for lower electronic states, in the DFT code, 7 runs (144 to 145 atoms): 49 to 88 s each on one H100.", "PBEsol single point, with a search for lower electronic states, in the DFT code, 2 runs (145 atoms): 32 to 37 s each on one H100.", "RPBE single point, with a search for lower electronic states, in the DFT code, 2 runs (145 atoms): 26 to 31 s each on one H100.", "r²SCAN relaxation, in which at least one calculation stopped for want of memory: 581 s on 8 vCPUs (AMD EPYC).", "r²SCAN relaxation (144 atoms): 20 s on one H200.", "r²SCAN relaxation, 4 runs (144 to 145 atoms): 16 to 26 s each on one H100."]}